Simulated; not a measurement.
{"property": "segregation of a dopant, solute or vacancy to a planar fault", "host": "SiC", "host_structure": "6H", "fault": "single Shockley stacking fault (4,2) on (0 0 0 1)", "guest": "O on a site of Si, neutral", "series": ["Guests on sites of Si at the single Shockley stacking fault (4,2) on (0 0 0 1) in 6H-SiC"], "definition": "A segregation energy is that of the cell with the guest at a site, less that with it at the reference, 14.2 Å from the fault's middle. A negative one means that the fault binds the guest. The fault's numbers are Zhdanov's, counted towards the Si face. The record is for this charge alone, which needn't be the stable one. The perfect crystal has three unlike sites, of which two were tried far from the fault, and the reference is the lower, which is hexagonal. Far from the fault the cubic one lies 0.010 eV higher in r²SCAN, and that much of such a site's energy isn't the fault's doing.", "method": "r²SCAN, with plane waves and PAW, in a fixed periodic cell of 288 sites, in which the faults lie 30 Å apart and the guest 10.7 Å from its images. The learned potential PET-MAD, which knows no charge, relaxed 24 starts, with the guest or its neighbours pushed off each site. r²SCAN relaxed every atom, from each ideal site and from a form off it, and from six pushes of the guest or a neighbour, shaken and without symmetry. The plane waves faded out smoothly about a cutoff of 540 eV, with Gaussian smearing of 0.01 eV, and energies are taken to zero width. The k-mesh was 2×2×1, shifted off Γ. The DFT code's search for lower electronic states ran on each final structure, and included magnetic ones. HSE06 and PBEsol repeated the main sites as single points on r²SCAN's structures, at 510 and 510 eV. The structures were scaled by 1.000 for PBEsol, which brings the pure host to that functional's own volume. There is no spin–orbit coupling, and no vibration or temperature. Neighbours are listed out to 2.30 Å, or to 1.22 times the nearest one's distance if that is more.", "known_errors": "No segregation energy has been checked against a measurement. Wider or longer cells moved ten guests' energies by 0.003 eV (3%) on average, and at most by 0.019. A search with about three times the starts, and harder shakes, changed one of 32 cases drawn at random by over 0.01 eV: an interstitial H, by 0.08. None of those guests had a lone pair.", "doubts": ["Some of these results are doubtful; see the notes after them."], "segregation_energy_on_the_site_nearest_the_fault's_middle_eV": {"r2SCAN": 0.024, "HSE06": 0.026, "PBEsol": 0.019}, "agreement": "The methods agree on the sign. They span 0.007, or 30% of their mean size.", "lowest_site_near_the_fault": {"height_ang": 1.57, "segregation_energy_eV": {"r2SCAN": -0.002, "HSE06": -0.002, "PBEsol": -0.004}}, "sites": [{"height_ang": -0.95, "segregation_energy_eV": {"r2SCAN": 0.024, "HSE06": 0.026, "PBEsol": 0.019}, "r2SCAN": {"without_the_guest": {"stacking": "cubic", "neighbours_ang": "4 C at 1.886", "bader_charge_e": 2.89}, "neighbours_ang": "2 C at 1.550", "move_off_the_site_ang": 0.47, "bader_charge_e": -0.85, "moment_muB": 0.0, "gap_on_a_mesh_that_misses_the_band_edges_eV": 1.67}}, {"height_ang": 1.57, "segregation_energy_eV": {"r2SCAN": -0.002, "HSE06": -0.002, "PBEsol": -0.004}, "r2SCAN": {"without_the_guest": {"stacking": "hexagonal", "neighbours_ang": "3 C at 1.886, 1 C at 1.894", "bader_charge_e": 2.89}, "neighbours_ang": "1 C at 1.548, 1 C at 1.556", "move_off_the_site_ang": 0.46, "bader_charge_e": -0.85, "moment_muB": 0.0, "gap_on_a_mesh_that_misses_the_band_edges_eV": 1.67}}, {"height_ang": -3.47, "segregation_energy_eV": {"r2SCAN": 0.018}, "r2SCAN": {"without_the_guest": {"stacking": "cubic", "neighbours_ang": "4 C at 1.886", "bader_charge_e": 2.89}, "neighbours_ang": "2 C at 1.551", "move_off_the_site_ang": 0.47, "bader_charge_e": -0.85, "moment_muB": 0.0, "gap_on_a_mesh_that_misses_the_band_edges_eV": 1.67}}, {"height_ang": 4.09, "segregation_energy_eV": {"r2SCAN": 0.027}, "r2SCAN": {"without_the_guest": {"stacking": "cubic", "neighbours_ang": "4 C at 1.885", "bader_charge_e": 2.9}, "neighbours_ang": "2 C at 1.549", "move_off_the_site_ang": 0.45, "bader_charge_e": -0.85, "moment_muB": 0.0, "gap_on_a_mesh_that_misses_the_band_edges_eV": 1.64}}, {"height_ang": -13.54, "segregation_energy_eV": {"r2SCAN": 0.01}, "r2SCAN": {"without_the_guest": {"stacking": "cubic", "neighbours_ang": "4 C at 1.885", "bader_charge_e": 2.9}, "neighbours_ang": "2 C at 1.550", "move_off_the_site_ang": 0.45, "bader_charge_e": -0.85, "moment_muB": 0.0, "gap_on_a_mesh_that_misses_the_band_edges_eV": 1.65}}, {"height_ang": 14.16, "role": "the reference", "stands_at_eV": 0.0, "r2SCAN": {"without_the_guest": {"stacking": "hexagonal", "neighbours_ang": "3 C at 1.886, 1 C at 1.894", "bader_charge_e": 2.88}, "neighbours_ang": "1 C at 1.548, 1 C at 1.556", "move_off_the_site_ang": 0.46, "bader_charge_e": -0.85, "moment_muB": 0.0, "gap_on_a_mesh_that_misses_the_band_edges_eV": 1.7}}], "relaxation_volume_at_the_reference_from_the_cell's_pressure_r2SCAN_ang3": 1.1, "clean_fault_r2SCAN": {"energy_mJ_per_m2": 2.3, "expansion_along_the_normal_ang": 0.0, "volume_for_each_site_ang3": 10.33}, "perfect_crystal_r2SCAN": {"space_group": "P6_3mc (186)", "unstrained_cell_to_which_the_indices_refer": {"a_ang": 3.079, "b_ang": 3.079, "c_ang": 15.107, "alpha": 90.0, "beta": 90.0, "gamma": 120.0}, "bulk_modulus_at_fixed_shape_and_sites_GPa": 227, "unstrained_gap_eV": 2.4}, "structures_r2SCAN": {"about": "The atoms are those nearest the guest, in Å from it, with z along the fault's normal.", "cell_ang": [[9.236, -5.332, 0.0], [0.0, 10.664, 0.0], [-1.539, -0.889, 30.214]], "at_a_height_of_-0.95_ang": ["O 0.000 0.000 0.000", "C -0.184 0.106 1.533", "C 1.186 -0.685 -0.731", "C -2.083 -0.813 -0.996", "C -0.338 2.211 -0.996", "Si 2.772 0.208 -0.238", "Si 1.206 -2.504 -0.238", "Si 1.276 1.072 2.243", "Si -0.291 -1.641 2.243", "Si -1.806 1.042 2.150", "Si 1.138 -0.657 -2.712", "Si 1.218 2.868 -0.278", "Si -1.875 -2.489 -0.278", "C 2.803 0.182 1.635", "C 1.243 -2.518 1.635", "Si -3.430 0.197 -0.287", "Si -1.886 2.872 -0.287", "Si -1.900 -0.688 -2.814", "Si -0.354 1.989 -2.814"], "at_the_reference": ["O 0.000 0.000 0.000", "C -1.183 -0.684 -0.727", "C 0.192 0.110 1.540", "C 0.335 2.213 -0.984", "C 2.086 -0.819 -0.984", "Si -1.293 -0.748 2.282", "Si -2.769 0.205 -0.222", "Si -1.205 -2.503 -0.222", "Si 0.279 1.938 2.183", "Si 1.819 -0.730 2.183", "Si -1.140 -0.660 -2.705", "Si -1.226 2.872 -0.273", "Si 1.876 -2.500 -0.273", "C -2.799 0.181 1.658", "C -1.242 -2.517 1.658", "Si 1.888 2.865 -0.270", "Si 3.427 0.200 -0.270", "Si 0.353 1.988 -2.803", "Si 1.899 -0.691 -2.803"]}, "notes_on_the_results": {"doubts": ["Though O has no moment, these aren't closed shells, as two carbon atoms beside it carry opposite moments of about 0.5 μB."]}, "run_times": ["r²SCAN relaxation of the perfect crystal, in the DFT code (12 atoms): 18 s on 8 vCPUs (AMD EPYC).", "r²SCAN relaxation of a fault, with single points of it and of the perfect crystal, in the DFT code (24 atoms): 81 s on 16 vCPUs (Intel Xeon 6975P-C).", "a search of a guest's sites and forms on the learned potential PET-MAD (288 atoms): 145 s on 16 vCPUs (Intel Xeon).", "r²SCAN runs of the wide cell without a guest, in the DFT code, 2 runs (288 atoms): 26 to 174 s each on 16 vCPUs (AMD EPYC 9755, Intel Xeon).", "r²SCAN relaxation and single point of a guest at one site, in the DFT code, 48 runs (288 atoms): 922 to 4,261 s each on 16 vCPUs (AMD EPYC, Intel Xeon, Intel Xeon 6975P-C).", "HSE06 single points on r²SCAN's structures, in the DFT code (288 atoms): 56 s on one H100.", "PBEsol search for the perfect crystal's volume, in the DFT code (12 atoms): 4 s on 8 vCPUs (AMD EPYC).", "PBEsol single points on r²SCAN's structures, in the DFT code, 3 runs (288 atoms): 189 to 354 s each on 16 vCPUs (AMD EPYC 9755, Intel Xeon, Intel Xeon 6975P-C)."]}